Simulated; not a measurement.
{"series": "Interstitials diffusing along the (101) twin boundary of HfO2 (monoclinic)", "what_changes": "the moving element or its charge", "about": "These values are gathered from the members' own records, and the series may have further members that aren't given here. A pair of members is compared in the methods that have both. The methods disagree on it if two put it in opposite orders, each by more than any stated margin, and it's otherwise too close to tell if one is within that margin. Signs are counted likewise. A percentage is null where the mean size is within the margin. Agreement between methods doesn't show that they're right.", "quantities": [{"quantity": "migration barrier in the easiest direction, in eV", "methods_and_checks": ["r²SCAN forms and saddles in the DFT code, from a learned potential's search, with the other methods as single points on those structures, scaled to their own lattices. They're at 0 K, with one defect in a small periodic cell. Each migration barrier counts from the lowest state in its own cell, so a boundary that binds the mover can have a higher one than the crystal and still carry more. A migration barrier leaves out the cost of forming the defect. A charged cell has no correction for its images. No antisites were sought. DD-PBE0 is a dielectric-dependent hybrid, whose share of exact exchange, 0.22, is one over r²SCAN's electronic permittivity of the host. This sort missed its lab check, of migration barriers in oxides. The mean error of r²SCAN was 2.69 eV for 6 measured activation energies, none in HfO₂ (75% of their size, with all of ours too low). Differences between movers in one oxide were off by 2.33 eV, or 166% of their measured size. A measured one can include the cost of forming the defect, which a migration barrier doesn't."], "members": [{"member": "H as an interstitial, at charge +1", "note": "For H as an interstitial, at the boundary: its lowest form also has Hf of the clean cell over 0.7 Å from any site, as when the guest pushes an atom aside or takes its place.", "r²SCAN": 0.66, "HSE06": 0.71, "DD-PBE0": 0.7, "PBEsol": 0.51}, {"member": "H as an interstitial, at charge -1", "r²SCAN": 1.34, "HSE06": 1.35, "DD-PBE0": 1.34, "PBEsol": 1.42}, {"member": "the O interstitial, at charge -2", "r²SCAN": 0.57, "HSE06": 0.58, "DD-PBE0": 0.58, "PBEsol": 0.56}, {"member": "the O interstitial, at charge 0", "r²SCAN": 0.99, "HSE06": 1.34, "DD-PBE0": 1.31, "PBEsol": 0.8}, {"member": "Cu as an interstitial, at charge +1", "r²SCAN": 1.68, "HSE06": 1.74, "DD-PBE0": 1.72, "PBEsol": 1.62}, {"member": "Cu as an interstitial, at charge +2", "r²SCAN": 2.2, "HSE06": 2.4, "DD-PBE0": 2.35, "PBEsol": 1.97}, {"member": "La as an interstitial, or on a site beside an interstitial Hf atom, at charge +3", "note": "For La as an interstitial, or on a site beside an interstitial Hf atom, at the boundary: its highest hop along [-101] moves 7 atoms at once, by 8.0 Å in all, in a cell only 9.5 Å wide, so its barrier may depend on that width.", "r²SCAN": 2.65, "HSE06": 2.72, "DD-PBE0": 2.7, "PBEsol": 2.49}, {"member": "the Hf interstitial, at charge +4", "r²SCAN": 1.16, "HSE06": 1.21, "DD-PBE0": 1.19, "PBEsol": 1.07}], "agreement": {"margin": 0.05, "all methods": {"on_each_member's_sign": {"agree": 8, "disagree": 0}, "on_each_pair's_order": {"agree": 25, "disagree": 1, "too_close_to_tell": 2}}, "HSE06 against r²SCAN": {"on_each_member's_sign": {"agree": 8, "disagree": 0}, "on_each_pair's_order": {"agree": 26, "disagree": 1, "too_close_to_tell": 1}, "mean_difference": 0.1, "mean_absolute_difference_as_percent_of_the_mean_size": 7.1, "mean_absolute_difference_in_changes_between_members_as_percent_of_their_mean_size": 13.9}, "DD-PBE0 against r²SCAN": {"on_each_member's_sign": {"agree": 8, "disagree": 0}, "on_each_pair's_order": {"agree": 26, "disagree": 1, "too_close_to_tell": 1}, "mean_difference": 0.08, "mean_absolute_difference_as_percent_of_the_mean_size": 5.7, "mean_absolute_difference_in_changes_between_members_as_percent_of_their_mean_size": 12.2}, "PBEsol against r²SCAN": {"on_each_member's_sign": {"agree": 8, "disagree": 0}, "on_each_pair's_order": {"agree": 27, "disagree": 0, "too_close_to_tell": 1}, "mean_difference": -0.101, "mean_absolute_difference_as_percent_of_the_mean_size": 8.6, "mean_absolute_difference_in_changes_between_members_as_percent_of_their_mean_size": 14.0}}}, {"quantity": "migration barrier in the easiest direction less the perfect crystal's, in eV", "methods_and_checks": ["r²SCAN forms and saddles in the DFT code, from a learned potential's search, with the other methods as single points on those structures, scaled to their own lattices. They're at 0 K, with one defect in a small periodic cell. Each migration barrier counts from the lowest state in its own cell, so a boundary that binds the mover can have a higher one than the crystal and still carry more. A migration barrier leaves out the cost of forming the defect. A charged cell has no correction for its images. No antisites were sought. DD-PBE0 is a dielectric-dependent hybrid, whose share of exact exchange, 0.22, is one over r²SCAN's electronic permittivity of the host. This sort missed its lab check, of migration barriers in oxides. The mean error of r²SCAN was 2.69 eV for 6 measured activation energies, none in HfO₂ (75% of their size, with all of ours too low). Differences between movers in one oxide were off by 2.33 eV, or 166% of their measured size. A measured one can include the cost of forming the defect, which a migration barrier doesn't."], "members": [{"member": "H as an interstitial, at charge +1", "note": "For H as an interstitial, at the boundary: its lowest form also has Hf of the clean cell over 0.7 Å from any site, as when the guest pushes an atom aside or takes its place.", "r²SCAN": 0.13, "HSE06": 0.18, "DD-PBE0": 0.17, "PBEsol": 0.01}, {"member": "H as an interstitial, at charge -1", "r²SCAN": -0.29, "HSE06": -0.28, "DD-PBE0": -0.28, "PBEsol": -0.14}, {"member": "the O interstitial, at charge -2", "r²SCAN": 0.34, "HSE06": 0.34, "DD-PBE0": 0.34, "PBEsol": 0.34}, {"member": "the O interstitial, at charge 0", "r²SCAN": 0.09, "HSE06": 0.1, "DD-PBE0": 0.11, "PBEsol": 0.04}, {"member": "Cu as an interstitial, at charge +1", "r²SCAN": -0.18, "HSE06": -0.15, "DD-PBE0": -0.15, "PBEsol": -0.2}, {"member": "Cu as an interstitial, at charge +2", "r²SCAN": -0.98, "HSE06": -0.93, "DD-PBE0": -0.94, "PBEsol": -0.96}, {"member": "La as an interstitial, or on a site beside an interstitial Hf atom, at charge +3", "note": "For La as an interstitial, or on a site beside an interstitial Hf atom, at the boundary: its highest hop along [-101] moves 7 atoms at once, by 8.0 Å in all, in a cell only 9.5 Å wide, so its barrier may depend on that width.", "r²SCAN": 0.11, "HSE06": 0.11, "DD-PBE0": 0.1, "PBEsol": 0.14}, {"member": "the Hf interstitial, at charge +4", "r²SCAN": -1.13, "HSE06": -1.07, "DD-PBE0": -1.06, "PBEsol": -1.11}], "agreement": {"margin": 0.05, "all methods": {"on_each_member's_sign": {"agree": 6, "disagree": 0, "too_close_to_tell": 2}, "on_each_pair's_order": {"agree": 24, "disagree": 2, "too_close_to_tell": 2}}, "HSE06 against r²SCAN": {"on_each_member's_sign": {"agree": 8, "disagree": 0}, "on_each_pair's_order": {"agree": 25, "disagree": 0, "too_close_to_tell": 3}, "mean_difference": 0.0262, "mean_absolute_difference_as_percent_of_the_mean_size": 6.5, "mean_absolute_difference_in_changes_between_members_as_percent_of_their_mean_size": 4.7}, "DD-PBE0 against r²SCAN": {"on_each_member's_sign": {"agree": 8, "disagree": 0}, "on_each_pair's_order": {"agree": 25, "disagree": 0, "too_close_to_tell": 3}, "mean_difference": 0.025, "mean_absolute_difference_as_percent_of_the_mean_size": 6.8, "mean_absolute_difference_in_changes_between_members_as_percent_of_their_mean_size": 5.0}, "PBEsol against r²SCAN": {"on_each_member's_sign": {"agree": 6, "disagree": 0, "too_close_to_tell": 2}, "on_each_pair's_order": {"agree": 24, "disagree": 1, "too_close_to_tell": 3}, "mean_difference": 0.00375, "mean_absolute_difference_as_percent_of_the_mean_size": 12.6, "mean_absolute_difference_in_changes_between_members_as_percent_of_their_mean_size": 14.0}}}]}